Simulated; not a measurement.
{"property": "segregation of a dopant, solute or vacancy to a planar fault", "host": "GaAs", "host_structure": "zinc-blende", "fault": "extrinsic stacking fault on (1 1 1)", "guest": "Fe on a site of Ga, neutral", "series": ["Guests on sites of Ga at the extrinsic stacking fault on (1 1 1) in zinc-blende GaAs"], "definition": "A segregation energy is that of the cell with the guest at a site, less that with it at the reference, 11.1 Å from the fault's middle. A negative one means that the fault binds the guest. The record is for this charge alone, which needn't be the stable one.", "method": "r²SCAN in VASP 6.6.1, with plane waves and PAW, in a fixed periodic cell of 168 sites, in which the faults lie 23 Å apart and the guest 13.9 Å from its images. The learned potential PET-MAD, which knows no charge, relaxed 24 starts, with the guest or its neighbours pushed off each site. r²SCAN relaxed every atom, from each ideal site, shaken and without symmetry. It took the PAW files As, Ga and Fe, and our own optimiser moved the atoms. Any Bader charges are critic2's, on VASP's grid, and any moments are within the PAW spheres. The plane waves had a cutoff of 350 eV, with Gaussian smearing of 0.01 eV, and energies are taken to zero width. The k-mesh was 2×2×1, shifted off Γ. Each final structure was run with and without spin, unless it had closed shells and a gap of over 0.4 eV, and the lower state kept. HSE06 and PBEsol repeated the main sites as single points on r²SCAN's structures, at 350 and 350 eV. The structures were scaled by 1.002 for PBEsol, which brings the pure host to that functional's own volume. HSE06 began from r²SCAN's spin, at the one k-point (¼, ¼, ¼) and with a coarser grid for the orbitals, and its energies add r²SCAN's change from those to its own mesh and grid. There is no spin–orbit coupling, and no vibration or temperature. Neighbours are listed out to 3.00 Å, or to 1.22 times the nearest one's distance if that is more. The clean fault's and the perfect crystal's values are from smaller cells, with their own meshes and cutoffs.", "known_errors": "No segregation energy has been checked against a measurement. Wider or longer cells moved ten guests' energies by 0.003 eV (3%) on average, and at most by 0.019. A search with about three times the starts, and harder shakes, changed one of 32 cases drawn at random by over 0.01 eV: an interstitial H, by 0.08. None of those guests had a lone pair. Any checks and tests that are quoted were made in another program, our DFT code, on like cells. On 33 cases in semiconductors, the two programs' segregation energies differed on average by 0.005 eV (2%) in r²SCAN and 0.004 (2%) in HSE06, and at most by 0.04 of 1.5 eV.", "segregation_energy_on_the_site_nearest_the_fault's_middle_eV": {"r2SCAN": -0.009, "HSE06": -0.011, "PBEsol": -0.01}, "agreement": "A method is within 0.01 of zero, so the sign is unsure. They span 0.002, or 20% of their mean size.", "lowest_site_near_the_fault": {"height_ang": -4.52, "segregation_energy_eV": {"r2SCAN": -0.027, "HSE06": -0.026, "PBEsol": -0.032}}, "sites": [{"height_ang": -1.23, "segregation_energy_eV": {"r2SCAN": -0.009, "HSE06": -0.011, "PBEsol": -0.01}, "r2SCAN": {"without_the_guest": {"stacking": "cubic", "neighbours_ang": "4 As at 2.456"}, "neighbours_ang": "2 As at 2.426, 2 As at 2.430", "move_off_the_site_ang": 0.01, "bader_charge_e": 0.8, "moment_muB": 3.58, "gap_on_a_mesh_that_misses_the_band_edges_eV": 0.73}}, {"height_ang": 2.05, "segregation_energy_eV": {"r2SCAN": -0.023, "HSE06": -0.022, "PBEsol": -0.025}, "r2SCAN": {"without_the_guest": {"stacking": "hexagonal", "neighbours_ang": "3 As at 2.458, 1 As at 2.470"}, "neighbours_ang": "3 As at 2.429, 1 As at 2.432", "move_off_the_site_ang": 0.01, "bader_charge_e": 0.8, "moment_muB": 3.57, "gap_on_a_mesh_that_misses_the_band_edges_eV": 0.75}}, {"height_ang": -4.52, "segregation_energy_eV": {"r2SCAN": -0.027, "HSE06": -0.026, "PBEsol": -0.032}, "r2SCAN": {"without_the_guest": {"stacking": "hexagonal", "neighbours_ang": "3 As at 2.458, 1 As at 2.469"}, "neighbours_ang": "4 As at 2.429", "move_off_the_site_ang": 0.01, "bader_charge_e": 0.8, "moment_muB": 3.57, "gap_on_a_mesh_that_misses_the_band_edges_eV": 0.76}}, {"height_ang": 5.34, "segregation_energy_eV": {"r2SCAN": -0.007}, "r2SCAN": {"without_the_guest": {"stacking": "cubic", "neighbours_ang": "4 As at 2.457"}, "neighbours_ang": "4 As at 2.429", "move_off_the_site_ang": 0.01, "bader_charge_e": 0.8, "moment_muB": 3.58, "gap_on_a_mesh_that_misses_the_band_edges_eV": 0.74}}, {"height_ang": 8.61, "segregation_energy_eV": {"r2SCAN": 0.001}, "r2SCAN": {"without_the_guest": {"stacking": "cubic", "neighbours_ang": "4 As at 2.456"}, "neighbours_ang": "4 As at 2.427", "move_off_the_site_ang": 0.0, "bader_charge_e": 0.8, "moment_muB": 3.57, "gap_on_a_mesh_that_misses_the_band_edges_eV": 0.76}}, {"height_ang": -11.07, "role": "the reference", "stands_at_eV": 0.0, "r2SCAN": {"without_the_guest": {"stacking": "cubic", "neighbours_ang": "4 As at 2.456"}, "neighbours_ang": "3 As at 2.426, 1 As at 2.429", "move_off_the_site_ang": 0.01, "bader_charge_e": 0.8, "moment_muB": 3.57, "gap_on_a_mesh_that_misses_the_band_edges_eV": 0.78}}], "change_in_the_fault's_energy_for_each_percent_of_those_sites_mJ_per_m2": {"about": "It's an estimate for dilute guests spread at random, with no segregation. One part sums the energies on the 4 atomic planes of Ga nearest the fault, and is uncertain by about 0.2, from the reference alone. The other is from the fault's own stress, as each per cent changes the lattice by −0.007%, taken as alike along all axes.", "r2SCAN": -0.8, "its_parts": {"from_the_sites": -0.8, "from_the_lattice": 0.0}}, "relaxation_volume_at_the_reference_from_the_cell's_pressure_r2SCAN_ang3": -0.9, "clean_fault_r2SCAN": {"energy_mJ_per_m2": 49.5, "expansion_along_the_normal_ang": 0.04, "volume_for_each_site_ang3": 22.85}, "perfect_crystal_r2SCAN": {"space_group": "F-43m (216)", "unstrained_cell_to_which_the_indices_refer": {"a_ang": 5.672, "b_ang": 5.672, "c_ang": 5.672, "alpha": 90.0, "beta": 90.0, "gamma": 90.0}, "bulk_modulus_at_fixed_shape_and_sites_GPa": 74, "unstrained_gap_on_its_own_denser_mesh_eV": 0.98}, "structures_r2SCAN": {"about": "The atoms are those nearest the guest, in Å from it, with z along the fault's normal.", "cell_ang": [[12.032, -6.947, 0.0], [0.0, 13.893, 0.0], [0.0, 0.0, 22.962]], "at_a_height_of_-1.23_ang": ["Fe 0.000 0.000 0.000", "As -0.001 0.001 2.424", "As 1.985 -1.145 -0.803", "As -1.987 -1.145 -0.804", "As -0.001 2.293 -0.804", "Ga 2.006 -3.468 0.006", "Ga 4.007 -0.003 0.006", "Ga -2.010 -3.467 0.006", "Ga 1.997 3.475 0.006", "Ga -4.009 -0.004 0.006", "Ga -2.001 3.474 0.006", "Ga 2.007 -1.158 -3.274", "Ga -2.011 -1.158 -3.274", "Ga 1.996 1.155 3.285", "Ga -0.001 2.321 -3.274", "Ga -0.002 -2.306 3.285", "Ga -1.999 1.155 3.285", "As -0.002 0.001 -4.102"], "at_the_reference": ["Fe 0.000 0.000 0.000", "As -1.977 1.144 -0.811", "As 0.008 -0.001 2.425", "As 0.008 -2.289 -0.809", "As 1.986 1.141 -0.808", "Ga -3.999 0.003 -0.003", "Ga -1.991 -1.155 3.274", "Ga -1.999 3.467 -0.003", "Ga -1.999 1.157 -3.270", "Ga -1.991 -3.473 -0.003", "Ga 0.009 2.308 3.274", "Ga 0.009 -2.321 -3.269", "Ga 2.016 3.466 -0.002", "Ga 2.016 1.156 -3.268", "Ga 2.007 -1.155 3.274", "Ga 2.008 -3.473 -0.003", "Ga 4.013 0.004 -0.003"]}, "run_times": ["r²SCAN relaxation of the perfect crystal, in VASP (2 atoms): 119 s on 16 vCPUs (AMD EPYC).", "r²SCAN relaxation of a fault, with single points of it and of the perfect crystal, in VASP (14 atoms): 444 s on 32 vCPUs (AMD EPYC).", "a search of a guest's sites and forms on the learned potential PET-MAD (168 atoms): 67 s on 16 vCPUs (Intel Xeon).", "r²SCAN runs of the wide cell without a guest, in VASP, 2 runs (168 atoms): 389 to 2,397 s each on 32 vCPUs (AMD EPYC).", "r²SCAN relaxation and single point of a guest at one site, in VASP, 6 runs (168 atoms): 3,328 to 5,593 s each on 32 vCPUs (AMD EPYC).", "HSE06 single points on r²SCAN's structures, in VASP, 4 runs (168 atoms): 2,952 to 4,412 s each on 32 vCPUs (AMD EPYC).", "PBEsol search for the perfect crystal's volume, in VASP (2 atoms): 22 s on 16 vCPUs (Intel Xeon).", "PBEsol single points on r²SCAN's structures, in VASP, 4 runs (168 atoms): 668 to 1,302 s each on 32 vCPUs (AMD EPYC)."]}